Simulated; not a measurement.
{"capacitor": "A film of polar (Pca2₁) HfO₂ (001), 8 cation planes thick, at the polar bulk's lattice, between Si-ended MoSi₂(001) electrodes, polarised upwards, with one O moved from the film's outermost layer into the electrode at the top face", "model": "It's a periodic stack at 0 K, which starts as one domain with abrupt, coherent interfaces, though the search may move their outermost anions. One slab of the electrode joins the film's top to the next image's bottom, which shorts the capacitor. The cell's area is 52.3 Å², each plane has 4 of the film's cations, and the electrodes are strained onto it. Unless a change is named, the film starts stoichiometric, with each face ending in half of a plane of O, one for each outermost cation. Polarisation is counted from the cubic fluorite's, with every O kept between its two planes of cations.", "method": "Plane-wave PAW DFT in VASP 6.6.1 at 520 eV, with 4 irreducible k-points, Gaussian smearing of 0.15 eV and no spin. For each face the learned potential PET-MAD proposed structures, from a basin-hopping search of the registry and the outermost atoms' places, at one orientation of the electrode. Where it found several low ones, they were ranked by three DFT steps each, in a film of 6 cation planes whose middle was held as in the bulk. The whole stack's atoms and its third cell vector were then relaxed in r²SCAN+rVV10, with PET-MAD proposing the steps. Every other method is a single point on that structure. In that relaxed stack PET-MAD tried 12 anions to take and 24 places for the atom. After three DFT steps its best starts had 0.00 eV, 0.00 eV and 0.34 eV over the one that was relaxed in r²SCAN+rVV10, as a neutral cell. The defect repeats every 52 Å² (1.9×10¹⁴ cm⁻²), with its nearest image 7.2 Å away. A defect can trade electrons with the electrodes, and a charged one is then a sheet of charge, which can cost more than a dilute one would. No atom enters or leaves the cell. Where atoms took each other's sites, the defect is given where it ended. The emptied site is carried with the cation planes beside it. The bands' shifts are those of the electrostatic potential at the cations. A barrier is the distance from the Fermi level to the film's band edge, extrapolated to its outermost cations along the straight line of the electrostatic potential at its middle's atoms, whose slope is the field. In a polar (001) fluorite that line is fitted with a tail from each face, which falls to 31% a plane, so its field is the one that the middle would have without the faces' distortions. r²SCAN+rVV10's edges are those of a crystal that repeats the film's middle, on a Γ-centred mesh and without spin–orbit coupling. A layer's offset is null where it lacks a fifth or more of the bulk's anions. The outermost layer has the O on both sides of the outermost cations.", "known_errors": "Against measurements of which electrode takes more oxygen from Hf₀.₅Zr₀.₅O₂, three of four pairs are in the right order, which just misses our mark. TiN rightly comes before RuO₂, Mo and Pt, but W wrongly comes after Pt, by 0.3 eV (9%). Faces of nearly the same energy can have very different barriers, and the search can miss a lower one. Between HfO₂, Hf₀.₅Zr₀.₅O₂ and ZrO₂ on one electrode, beyond the usual shift between those films, 30% of the barriers differed by over 0.25 eV (14% of their mean), and the worst by 2.5 eV, which can reverse the change on switching. So such a difference may come from the face that was found, and not from the film or electrode.", "numerical_checks": "The relaxation took 5 DFT points, and left a largest force of 0.018 eV/Å. A single point with spin kept some moments, but changed the energy by under 0.005 eV a cell, which is too little to tell whether the stack is magnetic.", "the_film's_bulk": {"lattice": "stress-free", "atoms_in_its_cell": 12, "that_cell's_r²SCAN+rVV10_edges_A": [5.221, 5.012, 5.035], "angles_deg": [90.0, 90.0, 90.0], "gaps_eV": {"r²SCAN+rVV10": 4.95, "PBEsol": 4.36, "LDA": 4.28, "RPBE": 4.54, "TASK": 5.82, "HSE06": 6.12}, "the_polar_phase's_r²SCAN+rVV10_polarisation_across_the_film_uC_per_cm2": 54.8, "its_PBEsol_optical_permittivity": 5.0}, "the_electrodes": {"crystal": "tetragonal MoSi₂", "face": "Si-ended MoSi₂(001)", "r²SCAN+rVV10_bulk_a_b_c_A": [3.198, 3.198, 7.811], "principal_strains_to_fit_the_film_percent": [3.3, -0.9], "atomic_planes": 9, "atoms_in_its_first_plane": {"Si": 5}}, "energy_to_make_it_eV": {"r²SCAN+rVV10": 4.77, "PBEsol": 4.17, "LDA": 4.01, "RPBE": 4.44, "the_methods_agree_in_sign": "yes", "PBEsol_on_a_finer_k-mesh": 4.17}, "without_the_defect": {"outcome": "It stays polar, with 114% of the bulk's polarisation across its middle.", "r²SCAN+rVV10_barriers_at_the_bottom_and_top_eV": {"for_electrons": [1.82, 2.77], "for_holes": [3.21, 2.26]}, "r²SCAN+rVV10_upward_field_MV_per_cm": 5.5}, "r²SCAN+rVV10_surroundings": {"the_emptied_site": {"height_above_the_bottom_cation_plane_A": 17.55, "its_nearest_atoms_before_A": "Hf 1.96; Hf 2.04; O 2.49; O 2.55; Hf 2.58; O 2.64; Hf 2.74; O 2.81", "and_after_A": "Hf 1.86; O 1.87; Hf 2.13; O 2.33; O 2.65; Hf 2.72; Hf 2.72; O 2.89"}, "the_moved_or_added_atom": {"height_above_the_bottom_cation_plane_A": 21.76, "its_nearest_atoms_A": "Si 1.80; Si 1.82; Mo 2.10; Mo 2.12; Si 2.51; Si 2.72; Si 2.76; Si 2.80", "Bader_charge_e": -1.57, "depth_past_the_electrode's_first_plane_of_metal_A": 2.09}, "electrons_that_the_electrode's_own_atoms_gain_at_the_bottom_and_top_by_Bader": [0.12, -1.17], "cation_planes_from_the_bottom": {"height_A": [0.0, 2.5, 5.02, 7.54, 10.05, 12.56, 15.05, 17.48], "cations'_offset_above_their_layer's_anions_A": [null, 0.29, 0.3, 0.3, 0.3, 0.31, 0.31, null], "that_offset_in_the_bulk_A": [0.29, 0.29, 0.29, 0.29, 0.29, 0.29, 0.29, 0.29], "states_at_the_Fermi_level_per_eV_and_cation": [0.096, 0.0036, 0.00026, 2.3e-05, 3.9e-05, 0.00057, 0.0066, 0.12], "cations'_mean_Bader_charge_e": [2.53, 2.66, 2.66, 2.66, 2.66, 2.66, 2.65, 2.25], "that_offset_without_the_defect_A": [null, 0.31, 0.32, 0.33, 0.33, 0.34, 0.35, null], "the_defect's_shift_of_the_bands_against_the_Fermi_level_eV": [-0.12, -0.25, -0.35, -0.45, -0.54, -0.62, -0.65, -0.34]}}, "r²SCAN+rVV10_structure": {"formula": "O64Hf32Si30Mo15", "cell_A": [[5.221, 5.012, 0.0], [-5.221, 5.012, 0.0], [-1.195, 1.52, 32.81]], "only_these_atoms_are_printed": "those within 4.5 Å of the defect", "the_emptied_site_x_y_z_A": [1.96, 6.92, 17.55], "atoms_x_y_z_A": "O 1.90 6.68 13.10; O -1.36 3.48 13.82; O -4.00 3.94 13.84; Hf 2.37 7.58 14.95; Hf 4.97 4.85 15.12; Hf -0.23 4.77 15.13; O 3.09 5.68 15.16; O 0.64 1.61 15.42; O -1.96 5.71 15.70; O 0.91 6.36 16.10; O -1.36 3.28 16.32; O -1.45 8.40 16.36; O 1.24 8.80 16.38; O 1.24 3.77 16.42; Hf 2.51 5.18 17.17; O 4.49 5.57 17.24; Hf 0.16 2.29 17.47; Hf -0.08 7.56 17.60; Hf -2.47 4.51 17.66; O -0.63 5.53 18.00; Si 2.89 4.27 19.60; Si -1.26 2.80 19.62; Si 0.90 8.80 19.65; Si -0.31 5.46 19.67; Si -3.33 6.58 19.80; Mo 2.10 6.48 20.50; Mo -1.39 7.57 21.00; Mo 0.76 3.59 21.02; Mo -2.34 4.56 21.05; Mo -0.23 0.57 21.06; O 0.50 7.00 21.76; Si 2.83 4.65 22.21; Si -1.36 2.54 22.25; Si -3.42 6.58 22.34; Si 0.79 8.67 22.35; Si -0.31 5.49 22.38; Si -0.28 0.58 23.62; Si 0.80 3.56 23.62; Si -2.36 4.56 23.66; Si -1.41 7.60 23.66; Si 1.95 6.55 23.76; Mo 0.78 8.57 24.89; Mo -0.26 5.58 24.90"}, "run_times": ["r²SCAN+rVV10 relaxation of the film's bulk crystal in VASP (12 atoms): 678 s on 32 vCPUs (AMD EPYC).", "r²SCAN+rVV10, PBEsol, LDA, RPBE, TASK band edges of the film's bulk crystal in VASP (12 atoms): 100 s on 32 vCPUs (AMD EPYC).", "HSE06 band edges of the film's bulk crystal in VASP (12 atoms): 1,671 s on 32 vCPUs (AMD EPYC).", "r²SCAN+rVV10 Berry phases and PBEsol optical permittivity of the film's bulk crystal in VASP (12 atoms): 1,045 s on 32 vCPUs (AMD EPYC).", "r²SCAN+rVV10 relaxation of an electrode's bulk crystal in VASP (6 atoms): 698 s on 16 vCPUs (AMD EPYC).", "search for an interface's structure with the learned potential PET-MAD, 2 runs (93 atoms): 543 to 687 s each on 32 vCPUs (AMD EPYC).", "first relaxation of a capacitor with the learned potential PET-MAD, 8 runs (117 to 141 atoms): 15 to 22 s each on 8 vCPUs (AMD EPYC).", "r²SCAN+rVV10 relaxation of a capacitor in VASP, with steps from PET-MAD, 12 runs (117 to 141 atoms): 1,128 to 4,427 s each on 32 vCPUs (AMD EPYC, Intel Xeon).", "search for a defect's site with the learned potential PET-MAD (141 atoms): 252 s on 32 vCPUs (AMD EPYC).", "r²SCAN+rVV10 single point of a capacitor in VASP, with Bader charges by critic2, 2 runs (141 atoms): 1,295 to 1,514 s each on 32 vCPUs (AMD EPYC, Intel Xeon).", "PBEsol, LDA, RPBE single points of a capacitor in VASP, 2 runs (141 atoms): 1,252 to 1,824 s each on 32 vCPUs (AMD EPYC, Intel Xeon).", "PBEsol single point of a capacitor in VASP, 2 runs (141 atoms): 1,030 to 1,076 s each on 32 vCPUs (AMD EPYC).", "r²SCAN+rVV10 single point of a capacitor with spin in VASP, 2 runs (141 atoms): 2,348 to 2,505 s each on 32 vCPUs (AMD EPYC).", "tighter r²SCAN+rVV10 single point of a capacitor with spin in VASP (141 atoms): 4,379 s on 32 vCPUs (AMD EPYC).", "TASK single point of a capacitor in VASP (141 atoms): 1,029 s on 32 vCPUs (AMD EPYC).", "r²SCAN+rVV10 band edges and Berry phase of a crystal that repeats the film's middle in VASP (12 atoms): 141 s on 32 vCPUs (AMD EPYC)."]}